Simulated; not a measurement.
{"property": "how strain changes a point defect's energies", "host": "polar orthorhombic HfO2", "formula": "HfO2", "defect": "La on a site of Hf paired with La on a site of Hf", "symbol": "La_Hf–La_Hf", "method": "Plane-wave PAW DFT, in a supercell of 144 sites with one k-point away from Γ, Gaussian smearing of 0.01 eV and no symmetry, at 0 K and without vibrations, dispersion or spin–orbit coupling. Each charge starts from its own lowest site, structure and spin, which a search of many sites, rebonded shapes and random moves had found in r²SCAN and HSE06, without strain and with an older build. HSE06 relaxed the atoms to 0.005 eV/Å without strain, and to 0.01 at each strain of the series. DD-r²SCAN and r²SCAN each moved the atoms again, without strain. Each method has its own lattice and elastic constants, and its cutoff's middle is 510 eV in HSE06, 570 eV in DD-r²SCAN and 570 eV in r²SCAN. DD-r²SCAN is a dielectric-dependent global hybrid on r²SCAN, whose 21.2% of exact exchange is the inverse of r²SCAN's optical permittivity. Each relaxed cell was searched for lower electronic states. A strained one starts from the unstrained structure and magnetic order, so another form may come lower under strain. Dipoles come from the stress less the perfect supercell's, averaged over the defect's own symmetry. Charged formation energies have Kumagai and Oba's correction, with r²SCAN's static permittivity and its slope in the strain. Their dipoles take the band edge's own slope, in place of the program's estimated offset.", "known_error": "Against measurements, and as a share of their mean size, HSE06 missed the volumes of 12 dopants in Si, Ge, GaAs and diamond by 20% on average, the pressure shifts of 16 levels in Si, Ge, GaAs and InP by 19%, and the traceless dipoles of 6 defects in Si and diamond by 26%, with every clear sign right. Most of those levels' shifts are largely the band's own. No other host was checked, and so no oxide or nitride.", "definitions": "Strain and stress are positive in tension. The conventional cell's a lies along x and its b in the plane of x and y, and tensors are listed as xx, yy, zz, yz, xz and xy. The elastic dipole is minus the formation energy's slope in the strain, with the atoms' chemical potentials fixed. The relaxation volume is that energy's slope in the pressure, where 1 Å³ is 6.24 meV/GPa. It's the crystal's change of volume at a fixed number of sites. An atom's listed neighbours are only its nearest, and may leave out bonds that are over about a tenth longer. A charged defect's values depend on where its electrons go, and have the Fermi level tied to the valence band's top unless they name the conduction band. Where a strain splits either edge, dipoles and slopes take its mean, while the series takes the highest valence state and the lowest conduction one. Under biaxial strain the crystal is a film on the named plane with a free face, and under uniaxial stress a bar along the named direction with free sides, both by linear elasticity. The values hold only for the printed form and its copies under the host's symmetry. Any form on an unlike site or along an unlike bond wasn't strained, though it can lie close in energy and have slopes of the other sign.", "notes": ["At the charge -2: In the search this pair lay above its separated parts at every Fermi level, so it isn't bound, and would last only while they can't move.", "By the search it can also take the charge +1 and +2, at which it wasn't strained."], "host_crystal": {"space_group": "Pca2_1", "a_b_c_Å": {"HSE06": [5.245, 5.034, 5.061], "DD-r²SCAN": [5.226, 5.017, 5.043], "r²SCAN": [5.246, 5.03, 5.059]}, "volume_per_atom_Å3": {"HSE06": 11.14, "DD-r²SCAN": 11.02, "r²SCAN": 11.12}, "bulk_modulus_GPa": {"HSE06": 222, "DD-r²SCAN": 235, "r²SCAN": 223}, "elastic_constants_in_HSE06_GPa": {"C11": 384, "C12": 146, "C13": 108, "C22": 425, "C23": 134, "C33": 416, "C44": 100, "C55": 93, "C66": 137}, "band_gap_eV": {"HSE06": 6.09, "DD-r²SCAN": 6.9, "r²SCAN": 4.94}, "gap_under_pressure_meV_per_GPa": {"HSE06": 8.8, "DD-r²SCAN": 11.3, "r²SCAN": 11.1}, "dipole_to_add_per_unit_charge_for_the_conduction_band_in_HSE06_eV": [-0.1, 2.9, 3.4, 0.0, 0.0, 0.0]}, "states": [{"charge": 0, "net_spin_μB": 0, "structure_in_HSE06": {"point_group_within_0.1_Å": "1", "in_words": "One La has 7 O at 2.17 to 2.49 Å and 1 O at 2.95 Å, and lies 0.28 Å from a site of Hf, which in the perfect crystal has 7 neighbours at a mean 2.15 Å. One La has 6 O at 2.29 to 2.45 Å and 2 O at 2.74 to 2.89 Å, and lies 0.24 Å from a site of Hf, which in the perfect crystal has 7 neighbours at a mean 2.15 Å. One O lies between the sites, with 1 O at 1.45 Å and 1 Hf at 2.06 Å. A site of O, which in the perfect crystal has 3 neighbours at a mean 2.10 Å, is empty, with 1 La at 1.81 Å, 1 La at 2.32 Å and 1 Hf at 2.56 Å from its middle. The host's other largest moves are Hf by 0.59 Å, O by 0.37 Å and O by 0.36 Å.", "nearest_atoms_Å": ["La 0.46 -1.59 1.01", "La 0.47 0.85 -1.70", "O -0.67 0.82 0.36", "O -0.88 2.19 -0.09", "Hf -2.47 0.70 1.35", "O 1.11 -1.15 -2.25", "O -0.90 -2.86 2.35", "O 2.01 2.08 -2.91", "O 2.34 -0.59 0.08", "O 1.78 2.03 -0.16", "O 1.21 -0.70 3.04", "O -0.91 2.41 -2.84", "O -1.59 -0.19 -2.34", "O -1.08 -2.87 -0.36", "O 1.74 -3.22 -0.30", "O 1.84 -3.14 2.33", "O -1.36 -0.22 2.80", "O -3.91 -0.57 2.60"]}, "Bader_charges_and_volumes_in_HSE06": "La +2.16 e and 16.0 Å³; La +2.19 e and 16.9 Å³; O -0.76 e and 10.4 Å³; the perfect host's Hf +2.78 e and 9.7 Å³; the perfect host's O -1.39 e and 11.9 Å³", "elastic_dipole_eV": {"HSE06": [32.6, 40.7, 40.6, 6.7, -0.9, 4.1], "DD-r²SCAN": [34.4, 41.8, 41.0, 6.9, -0.8, 4.1], "r²SCAN": [33.3, 40.4, 39.9, 6.5, -0.5, 4.0]}, "relaxation_volume_Å3": {"HSE06": 27.2, "DD-r²SCAN": 26.6, "r²SCAN": 27.1}, "slopes_of_the_formation_energy": {"meV_per_%_of_biaxial_strain": {"(0 0 1)": {"HSE06": -497, "DD-r²SCAN": -517, "r²SCAN": -497}}, "meV_per_%_of_strain_under_uniaxial_stress": {"[1 0 0]": {"HSE06": -140, "DD-r²SCAN": -145, "r²SCAN": -142}}}}, {"charge": -2, "net_spin_μB": 0, "structure_in_HSE06": {"point_group_within_0.1_Å": "1", "in_words": "One La has 7 O at 2.26 to 2.45 Å and 1 O at 2.95 Å, and lies 0.16 Å from a site of Hf, which in the perfect crystal has 7 neighbours at a mean 2.15 Å. One La has 7 O at 2.23 to 2.48 Å and 1 O at 2.78 Å, and lies 0.16 Å from a site of Hf, which in the perfect crystal has 7 neighbours at a mean 2.15 Å. The host's other largest moves are O by 0.44 Å, O by 0.36 Å, O by 0.32 Å and O by 0.32 Å.", "nearest_atoms_Å": ["La 1.39 0.01 -1.27", "La -1.39 -0.01 1.27", "O 0.46 1.74 -2.31", "O -0.33 1.65 0.16", "O 0.10 -1.37 0.00", "O 0.03 -1.24 2.61", "O -3.34 0.97 0.39", "O 3.36 0.96 -2.14", "O -2.09 0.91 3.34", "O 2.11 0.92 0.80", "O -2.77 -1.53 2.58", "O -2.66 -1.59 -0.10", "O -0.23 -1.24 -2.64", "O 2.63 -1.59 -2.64", "O 2.81 -1.54 0.05", "O 0.50 1.51 2.95"]}, "Bader_charges_and_volumes_in_HSE06": "La +2.18 e and 16.0 Å³; La +2.18 e and 15.9 Å³", "elastic_dipole_eV": {"HSE06": [33.0, 45.7, 45.0, -7.2, -0.9, 0.2], "DD-r²SCAN": [36.1, 48.4, 47.5, -7.5, -1.0, 0.2], "r²SCAN": [34.2, 46.1, 45.8, -7.1, -1.0, 0.2]}, "relaxation_volume_Å3": {"HSE06": 29.5, "DD-r²SCAN": 29.8, "r²SCAN": 30.0}, "relaxation_volume_with_the_Fermi_level_at_the_conduction_band_Å3": {"HSE06": 26.7, "DD-r²SCAN": 26.2, "r²SCAN": 26.5}, "slopes_of_the_formation_energy": {"meV_per_%_of_biaxial_strain": {"(0 0 1)": {"HSE06": -525, "DD-r²SCAN": -560, "r²SCAN": -529}}, "meV_per_%_of_strain_under_uniaxial_stress": {"[1 0 0]": {"HSE06": -122, "DD-r²SCAN": -130, "r²SCAN": -124}}}}], "levels": [{"transition": "(0/-2)", "notes": ["These charges' lowest forms are different centres, on unlike sites, along unlike axes or with their parts exchanged. So this level and its shifts hold only if the defect can move from one to the other."], "above_the_valence_band_eV": {"HSE06": 1.03, "DD-r²SCAN": 1.36, "r²SCAN": 0.2}, "growth_of_its_distance_from_the_valence_band_meV_per_GPa": {"HSE06": 7, "DD-r²SCAN": 10, "r²SCAN": 9}, "growth_of_its_distance_from_the_conduction_band_meV_per_GPa": {"HSE06": 2, "DD-r²SCAN": 1, "r²SCAN": 2}}], "agreement_of_the_methods": "Each of the defect's volumes and slopes has 3 methods. Of the 8 that aren't close to zero, they agree on every sign, and their range is a median 4% of the largest size. They agree on the order of the charges' volumes.", "series_in_HSE06": {"hydrostatic_pressure": {"volume_change_%": [-1.5, 0.0, 1.5], "pressure_GPa": [3.48, 0.0, -3.15], "band_gap_eV": [6.121, 6.085, 6.062], "charge_0": {"change_in_formation_energy_meV": [565, 0, -561], "mean_distance_from_La_to_its_6_nearest_O_Å": [2.343, 2.351, 2.359]}, "charge_-2": {"change_in_formation_energy_meV": [630, 0, -600], "mean_distance_from_La_to_its_7_nearest_O_Å": [2.359, 2.37, 2.382]}, "(0/-2)_between_different_centres_above_the_valence_band_eV": [1.06, 1.028, 1.008]}, "biaxial_strain_on_(0 0 1)": {"strain_%": [-2.0, -1.0, 0.0, 1.0, 2.0], "stress_GPa": [-10.51, -5.04, 0.0, 4.52, 8.34], "volume_change_per_unit_strain": 1.42, "band_gap_eV": [6.093, 6.098, 6.085, 6.081, 6.102], "rise_of_the_valence_top_beyond_its_mean_slope_meV": [17, -2, 0, -3, -18], "charge_0": {"change_in_formation_energy_meV": [986, 496, 0, -493, -968], "mean_distance_from_La_to_its_6_nearest_O_Å": [2.331, 2.341, 2.351, 2.359, 2.369]}, "charge_-2": {"change_in_formation_energy_meV": [1001, 529, 0, -522, -1009], "mean_distance_from_La_to_its_7_nearest_O_Å": [2.355, 2.362, 2.37, 2.38, 2.391]}, "(0/-2)_between_different_centres_above_the_valence_band_eV": [1.036, 1.045, 1.028, 1.014, 1.007]}, "uniaxial_stress_along_[1 0 0]": {"strain_%": [-1.0, 0.0, 1.0], "stress_GPa": [-3.36, 0.0, 3.11], "volume_change_per_unit_strain": 0.54, "band_gap_eV": [6.071, 6.085, 6.102], "charge_0": {"change_in_formation_energy_meV": [138, 0, -140], "mean_distance_from_La_to_its_6_nearest_O_Å": [2.348, 2.351, 2.354]}, "charge_-2": {"change_in_formation_energy_meV": [124, 0, -119], "mean_distance_from_La_to_its_7_nearest_O_Å": [2.366, 2.37, 2.375]}, "(0/-2)_between_different_centres_above_the_valence_band_eV": [1.021, 1.028, 1.038]}}, "run_times": ["HSE06 relaxation and search for lower states of the perfect supercell, in the DFT code (144 atoms): 43 s on one H200.", "HSE06 relaxation and search for lower states, in the DFT code, 2 runs (144 atoms): 40 to 45 s each on one H100.", "HSE06 relaxations and searches for lower states under strain of the perfect supercell, in the DFT code, 3 runs (144 atoms): 71 to 142 s each on one H200.", "HSE06 relaxations and searches for lower states under strain, in the DFT code, 2 runs (144 atoms): 296 to 298 s each on one H100.", "DD-r²SCAN relaxation and search for lower states of the perfect supercell, in the DFT code (144 atoms): 57 s on one H100.", "DD-r²SCAN relaxation and search for lower states, in the DFT code, 2 runs (144 atoms): 55 to 60 s each on one H100.", "r²SCAN relaxation and search for lower states of the perfect supercell, in the DFT code (144 atoms): 171 s on 16 vCPUs (AMD EPYC).", "r²SCAN relaxation and search for lower states, in the DFT code, 2 runs (144 atoms): 222 to 322 s each on 16 vCPUs (AMD EPYC 9755, Intel Xeon 6975P-C)."]}